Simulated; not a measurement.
{"formula": "BaAl2Ge2O8", "space_group": "P2_1/c", "property": "effective masses", "method": {"name": "r²SCAN without spin–orbit coupling or phonons, as the bare bands' conductivity masses, averaged over each edge's carriers at 300 K", "program": "The DFT code and BoltzTraP2 26.3.1", "known_error": "We have no test on bands as narrow as its holes', whose masses depend strongly on the functional, and whose real carriers often hop as small polarons, while in our tests the electrons' masses of 12 semiconductors were 8% off HSE06's."}, "notes": ["A carrier's mass is the harmonic mean over directions.", "The distance to the next band is the least at one k-point, among the states within 0.1 eV of the edge.", "A density-of-states mass gives the effective density of states at 300 K, and can lie under the conductivity mass where a band isn't parabolic.", "The remaining notes are on the crystal's structure and ground state.", "The gap in r²SCAN is typically 20 to 30% too narrow, by our tests."], "values": {"electron_mass_mₑ": 0.46, "electron_masses_by_direction_mₑ": {"at 21° from a": 0.48, "across that direction": 0.46}, "electron_density_of_states_mass_mₑ": 0.46, "effective_density_of_conduction_states_at_300_K_per_cm3": 7.7e+18, "conduction_bottom_at": "Γ", "distance_to_the_next_conduction_band_eV": 1.53, "hole_mass_mₑ": 18, "hole_masses_by_direction_mₑ": {"along c": 11, "along b": 24, "along a": 28}, "hole_density_of_states_mass_mₑ": 15, "effective_density_of_valence_states_at_300_K_per_cm3": 1.5e+21, "valence_top_at": "Γ", "distance_to_the_next_valence_band_eV": 0.0}, "structure": {"cell": {"a": 8.733, "b": 9.821, "c": 9.263, "beta": 90.11}, "sites": [["Ba", "4e", 0.2493, 0.0887, 0.3928], ["Al", "4e", 0.0666, 0.0803, 0.7689], ["Al", "4e", 0.4321, 0.6949, 0.4371], ["Ge", "4e", 0.0636, 0.6955, 0.436], ["Ge", "4e", 0.4355, 0.0814, 0.7676], ["O", "4e", 0.0034, 0.0835, 0.1977], ["O", "4e", 0.0518, 0.6357, 0.874], ["O", "4e", 0.064, 0.1867, 0.9192], ["O", "4e", 0.2473, 0.6532, 0.4885], ["O", "4e", 0.2509, 0.0875, 0.6936], ["O", "4e", 0.4406, 0.1891, 0.916], ["O", "4e", 0.4459, 0.6361, 0.8737], ["O", "4e", 0.4983, 0.0822, 0.1959]], "relaxed_in": "r²SCAN", "starting_structure": "a guess, made by putting other elements into another crystal's structure, and relaxing or resizing it with learned potentials"}, "ground_state": {"method": "r²SCAN", "program": "dft", "energy_above_hull_meV_per_atom": 0, "magnetic_order": "none"}, "run_times": {"this_property": ["r²SCAN single point with band energies, 7 runs (52 atoms, 16 k-points): from 8 s (bands at 5 k-points) to 2.1 min (bands at 182 k-points) on 16 vCPUs, summing to 8.0 min.", "BoltzTraP2, band interpolation and Boltzmann transport (52 atoms, 16 bands, 340 irreducible k-points): 8 s on 4 vCPUs (AMD EPYC).", "Together these used 2.1 vCPU-hours."]}}